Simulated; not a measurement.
{"series": "Pairs of Cu on a site of Zn with a defect between the sites in wurtzite ZnO, at the charge 0", "what_changes": "the partner", "about": "These values are gathered from the members' own records, and the series may have further members that aren't given here. A pair of members is compared in the methods that have both. The methods disagree on it if two put it in opposite orders, each by more than any stated margin, and it's otherwise too close to tell if one is within that margin. Signs are counted likewise. A percentage is null where the mean size is within the margin. Agreement between methods doesn't show that they're right.", "quantities": [{"quantity": "the relaxation volume, in Å³", "methods_and_checks": ["Plane-wave PAW DFT, from supercells' stresses, with each method on its own lattice. Against measurements, and as a share of their mean size, HSE06 missed the volumes of 12 dopants in Si, Ge, GaAs and diamond by 20% on average, the pressure shifts of 16 levels in Si, Ge, GaAs and InP by 19%, and the traceless dipoles of 6 defects in Si and diamond by 26%, with every clear sign right. Most of those levels' shifts are largely the band's own. No other host was checked, and so no oxide or nitride."], "members": [{"member": "an interstitial H", "HSE06": 6.8, "DD-r²SCAN": 6.2, "r²SCAN": 6.2}, {"member": "an interstitial Li", "HSE06": 8.5, "DD-r²SCAN": 7.8, "r²SCAN": 8.1}], "agreement": {"margin": 0.7, "all methods": {"on_each_member's_sign": {"agree": 2, "disagree": 0}, "on_each_pair's_order": {"agree": 1, "disagree": 0}}, "DD-r²SCAN against HSE06": {"on_each_member's_sign": {"agree": 2, "disagree": 0}, "on_each_pair's_order": {"agree": 1, "disagree": 0}, "mean_difference": -0.65, "mean_absolute_difference_as_percent_of_the_mean_size": 8.5, "mean_absolute_difference_in_changes_between_members_as_percent_of_their_mean_size": 5.9}, "r²SCAN against HSE06": {"on_each_member's_sign": {"agree": 2, "disagree": 0}, "on_each_pair's_order": {"agree": 1, "disagree": 0}, "mean_difference": -0.5, "mean_absolute_difference_as_percent_of_the_mean_size": 6.5, "mean_absolute_difference_in_changes_between_members_as_percent_of_their_mean_size": 11.8}}}]}